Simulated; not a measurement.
{"series": "Thermal ALD from [Cu(Me-amd)]2 and Al(CH3)2Cl and then H2", "what_changes": "the film or its face", "about": "These values are gathered from the members' own records, and the series may have further members that aren't given here. A pair of members is compared in the methods that have both. The methods disagree on it if two put it in opposite orders, each by more than any stated margin, and it's otherwise too close to tell if one is within that margin. Signs are counted likewise. A percentage is null where the mean size is within the margin. Agreement between methods doesn't show that they're right.", "quantities": [{"quantity": "the lowest temperature at which the precursor by itself goes on depositing its metal, or a carbide, nitride, oxide or phosphide of it, in K", "methods_and_checks": ["Our own mean-field simulations of thermal ALD on one face of the film, every 25 °C from 50 to 650 °C, with rate constants from plane-wave DFT: rev-vdW-DF2's structures and vibrations, and each functional's single points. Doses are 10 Pa of the precursor for 2 s and 100 Pa of each co-reactant for 10 s. optB88-vdW is close kin to rev-vdW-DF2, and RPBE has no dispersion, which can give a molecule a false barrier to landing. The model has only the film's own surface and buries free carbon only where a quantity says so, so it can miss the decomposition that ends a real window. It assumes that by-products never return, so that an uphill cycle can run, that a dose of Si or B limits itself, and that just one layer of a compound film can react in a cycle, and mixes freely. It also assumes that H and a co-reactant's own species don't crowd the precursor's, though in DFT's layers they do. Many windows rest on that, so a note gives rev-vdW-DF2's value with shared crowding where it differs. Each cycle has its own list of steps, whose choice can change a carbon-bearing precursor's growth hundreds of times, and decide whether there is any. A full layer can jam, since a step's products need their whole size in it, which can give a false lack of growth. Growth can be very sensitive to those sizes: making one residue 7% smaller cut one cycle's a hundredfold, and giving fragments that differ only in H their own sizes, in place of one, moved some onsets by over 200 K, in several functionals alike. Growth counts as the film's where it's near its composition, the precursor doesn't go on depositing with its residues, and no one foreign solid stays favoured, with over one atom a nm² of its foreign elements on the face, through all the doses (in unlimited growth, the precursor's) of the last cycle, or of most of the last ones where they swing. One usually is after some dose, so a real film may be impure. Growth doesn't count as self-limited where a longer dose of the precursor, or of a co-reactant with Al or Zn, was found to raise the deposit steeply, to several layers. All four functionals put every checked deposition from a halide, a carbonyl or RuO4 too far uphill, by about half of its enthalpy's mean size, so a lack of growth, or etching, may be false even where they agree. This model missed our pass mark against published processes (70% of each outcome right, and temperatures within 50 K, better than guessing their median and 75% in order). So did an earlier version, whose cases guided its changes. It ran at its own doses, on flat faces, and is fitted to no case, but wasn't built blind to any. Growth counted, self-limited or not, at any temperature that the paper tried, unless one foreign solid stayed favoured. The figures are rev-vdW-DF2's. Its new cases are too few for a pass. Of 6 processes that grew the metal, it grew it in 3, but all of those are just old cases with one more dose. In 6 that grew an oxide or a nitride, it grew no metal, but nothing else either. For 7 precursors, its temperatures of decomposition were a mean 219 K from the published ones (42% of the absolute temperature; +162 K with its sign), or 120 K (23%; +40 K) if their carbon can become graphite, against 85 K for guessing their median. Many of the published ones are only upper bounds, and one is disputed. On the old cases, which are no test of the changes, it grew the metal in 19 of the 24 that did (RPBE in 4, and rev-vdW-DF2 in 2 if every adsorbate crowds every other), and wrongly in 3 of the 11 that didn't. It was off by 78 K (16%; +58 K) in 18 lowest reported temperatures of growth, against 47 K for guessing, and by 267 K (50%; +255 K) in 8 of decomposition, or 126 K (24%; +37 K) with graphite, against 86 K. Temperatures outside 50 to 650 °C count as those ends, and without graphite 9 of the 15 precursors didn't decompose below 650 °C. Most of the processes that grew the metal burn the ligands of Ru, Rh or Ir, and none confirms the model's growth from a chloride, or of a silicide or an aluminide. The model also missed our pass mark on published processes for Co, Cu, Ni, Pt, W and four nitrides, with no silicide or aluminide among them. They were listed beforehand, but the model was then changed after runs on closely related cycles, and a few weren't calculated. In rev-vdW-DF2 it grew the metal in 13 of 15 that did (7 if every adsorbate crowds every other, and 4 in RPBE), though two of those were only a Cu precursor's own decomposition. The count stayed at 13 until more of nitrogen's steps were added, which made it 14, but that came after these results had been seen, so the gain is no test. It grew the metal in just 2 of 12 more that had been set aside as poorer tests. It grew a conducting nitride in 2 of 10 that did, and only from 450 °C. Of 28 that gave an oxide, another nitride or nothing, it wrongly grew the conductor in 11 (4 with that crowding), and nothing in 14. With O₂ or O₃ as the only co-reactant, all 12 processes of Co, Cu, Ni and W really gave oxides, but it gave the metal in 7. It was off by a mean 122 K (23% of the absolute temperature; +89 K with its sign) in 11 lowest reported temperatures of growth, most of all on the nitrides, against 79 K for guessing their median. In 11 temperatures of decomposition, many only bounds and none on Cu or Ni, it was off by 264 K (51%; +264 K), or 135 K (26%; +84 K) with graphite, against 66 K. Those figures count as 650 °C the 2 that didn't grow below that, and the 7 that didn't decompose (1 with graphite)."], "members": [{"member": "η₂-CuAl(001)", "note": "Any metal from the precursor by itself grows at this compound face's rates, though it would soon cover the face, so such growth may be false. At 325 °C in rev-vdW-DF2 the deposit rises in step with the precursor's dose, though the precursor alone deposits almost nothing. That run has only the shared steps, and may crowd the precursor's own O, N or Si differently, so either result may be false. As the precursor lands, a ligand already lets go of much of its hold on the metal, so its binding includes that, and its first barriers aren't those of the whole molecule. Whether a search finds such a form is partly chance, and can make similar precursors' binding differ by over 2 eV. The precursor's carbon has no sink in the model's main runs, so any that stays shuts the face, and limits the growth by assumption. A lack of deposition by the precursor alone, or a window's upper end, is therefore no sign that it's stable. In the other limit, if its carbon can also become graphite with no barrier, which may be too easy, the precursor alone first goes on depositing at 225 °C in rev-vdW-DF2. Only bare C atoms and chains become graphite, so any other fragments can jam the face, and delay that by over 100 K. Near or below the simulated amounts of CH3*, DFT's layers rebuild the face or react, so their saturation is unsure, and a real face may go on reacting.", "rev-vdW-DF2": 498.0, "r²SCAN+rVV10": 548.0, "optB88-vdW": 498.0, "RPBE": 523.0}, {"member": "θ-CuAl₂(001)", "note": "No temperature can be given in RPBE. With shared crowding, none. Any metal from the precursor by itself grows at this compound face's rates, though it would soon cover the face, so such growth may be false. As the precursor lands, a ligand already lets go of much of its hold on the metal, so its binding includes that, and its first barriers aren't those of the whole molecule. Whether a search finds such a form is partly chance, and can make similar precursors' binding differ by over 2 eV. The precursor's carbon has no sink in the model's main runs, so any that stays shuts the face, and limits the growth by assumption. A lack of deposition by the precursor alone, or a window's upper end, is therefore no sign that it's stable. In the other limit, if its carbon can also become graphite with no barrier, which may be too easy, the precursor alone first goes on depositing at 625 °C in rev-vdW-DF2. Only bare C atoms and chains become graphite, so any other fragments can jam the face, and delay that by over 100 K. Near or below the simulated amounts of Cu* and N*, DFT's layers rebuild the face or react, so their saturation is unsure, and a real face may go on reacting.", "rev-vdW-DF2": 848.0, "r²SCAN+rVV10": 923.0, "optB88-vdW": 873.0}, {"member": "θ-CuAl₂(101)", "note": "With shared crowding, 523 K. Any metal from the precursor by itself grows at this compound face's rates, though it would soon cover the face, so such growth may be false. As the precursor lands, a ligand already lets go of much of its hold on the metal, so its binding includes that, and its first barriers aren't those of the whole molecule. Whether a search finds such a form is partly chance, and can make similar precursors' binding differ by over 2 eV. The precursor's carbon has no sink in the model's main runs, so any that stays shuts the face, and limits the growth by assumption. A lack of deposition by the precursor alone, or a window's upper end, is therefore no sign that it's stable. In the other limit, if its carbon can also become graphite with no barrier, which may be too easy, the precursor alone first goes on depositing at 400 °C in rev-vdW-DF2. Only bare C atoms and chains become graphite, so any other fragments can jam the face, and delay that by over 100 K. Near or below the simulated amounts of Cu*, Me-amd*, C* and N*, DFT's layers rebuild the face or react, so their saturation is unsure, and a real face may go on reacting.", "rev-vdW-DF2": 673.0, "r²SCAN+rVV10": 723.0, "optB88-vdW": 423.0, "RPBE": 523.0}], "agreement": {"margin": 25.0, "all methods but RPBE": {"on_each_member's_sign": {"agree": 3, "disagree": 0}, "on_each_pair's_order": {"agree": 2, "disagree": 1}}, "all methods": {"on_each_member's_sign": {"agree": 3, "disagree": 0}, "on_each_pair's_order": {"agree": 2, "disagree": 1}}, "r²SCAN+rVV10 against rev-vdW-DF2": {"on_each_member's_sign": {"agree": 3, "disagree": 0}, "on_each_pair's_order": {"agree": 3, "disagree": 0}, "mean_difference": 58.3, "mean_absolute_difference_as_percent_of_the_mean_size": 8.7, "mean_absolute_difference_in_changes_between_members_as_percent_of_their_mean_size": 7.1}, "optB88-vdW against rev-vdW-DF2": {"on_each_member's_sign": {"agree": 3, "disagree": 0}, "on_each_pair's_order": {"agree": 2, "disagree": 1}, "mean_difference": -75.0, "mean_absolute_difference_as_percent_of_the_mean_size": 13.6, "mean_absolute_difference_in_changes_between_members_as_percent_of_their_mean_size": 78.6}, "RPBE against rev-vdW-DF2": {"on_each_member's_sign": {"agree": 2, "disagree": 0}, "on_each_pair's_order": {"agree": 0, "disagree": 0, "too_close_to_tell": 1}, "mean_difference": -62.5, "mean_absolute_difference_as_percent_of_the_mean_size": 14.9, "mean_absolute_difference_in_changes_between_members_as_percent_of_their_mean_size": 100.0}}}, {"quantity": "the lowest temperature at which one dose of the precursor by itself leaves a C atom a nm² in broken ligands, in K", "methods_and_checks": ["Our own mean-field simulations of thermal ALD on one face of the film, every 25 °C from 50 to 650 °C, with rate constants from plane-wave DFT: rev-vdW-DF2's structures and vibrations, and each functional's single points. Doses are 10 Pa of the precursor for 2 s and 100 Pa of each co-reactant for 10 s. optB88-vdW is close kin to rev-vdW-DF2, and RPBE has no dispersion, which can give a molecule a false barrier to landing. The model has only the film's own surface and buries free carbon only where a quantity says so, so it can miss the decomposition that ends a real window. It assumes that by-products never return, so that an uphill cycle can run, that a dose of Si or B limits itself, and that just one layer of a compound film can react in a cycle, and mixes freely. It also assumes that H and a co-reactant's own species don't crowd the precursor's, though in DFT's layers they do. Many windows rest on that, so a note gives rev-vdW-DF2's value with shared crowding where it differs. Each cycle has its own list of steps, whose choice can change a carbon-bearing precursor's growth hundreds of times, and decide whether there is any. A full layer can jam, since a step's products need their whole size in it, which can give a false lack of growth. Growth can be very sensitive to those sizes: making one residue 7% smaller cut one cycle's a hundredfold, and giving fragments that differ only in H their own sizes, in place of one, moved some onsets by over 200 K, in several functionals alike. Growth counts as the film's where it's near its composition, the precursor doesn't go on depositing with its residues, and no one foreign solid stays favoured, with over one atom a nm² of its foreign elements on the face, through all the doses (in unlimited growth, the precursor's) of the last cycle, or of most of the last ones where they swing. One usually is after some dose, so a real film may be impure. Growth doesn't count as self-limited where a longer dose of the precursor, or of a co-reactant with Al or Zn, was found to raise the deposit steeply, to several layers. All four functionals put every checked deposition from a halide, a carbonyl or RuO4 too far uphill, by about half of its enthalpy's mean size, so a lack of growth, or etching, may be false even where they agree. This model missed our pass mark against published processes (70% of each outcome right, and temperatures within 50 K, better than guessing their median and 75% in order). So did an earlier version, whose cases guided its changes. It ran at its own doses, on flat faces, and is fitted to no case, but wasn't built blind to any. Growth counted, self-limited or not, at any temperature that the paper tried, unless one foreign solid stayed favoured. The figures are rev-vdW-DF2's. Its new cases are too few for a pass. Of 6 processes that grew the metal, it grew it in 3, but all of those are just old cases with one more dose. In 6 that grew an oxide or a nitride, it grew no metal, but nothing else either. For 7 precursors, its temperatures of decomposition were a mean 219 K from the published ones (42% of the absolute temperature; +162 K with its sign), or 120 K (23%; +40 K) if their carbon can become graphite, against 85 K for guessing their median. Many of the published ones are only upper bounds, and one is disputed. On the old cases, which are no test of the changes, it grew the metal in 19 of the 24 that did (RPBE in 4, and rev-vdW-DF2 in 2 if every adsorbate crowds every other), and wrongly in 3 of the 11 that didn't. It was off by 78 K (16%; +58 K) in 18 lowest reported temperatures of growth, against 47 K for guessing, and by 267 K (50%; +255 K) in 8 of decomposition, or 126 K (24%; +37 K) with graphite, against 86 K. Temperatures outside 50 to 650 °C count as those ends, and without graphite 9 of the 15 precursors didn't decompose below 650 °C. Most of the processes that grew the metal burn the ligands of Ru, Rh or Ir, and none confirms the model's growth from a chloride, or of a silicide or an aluminide. The model also missed our pass mark on published processes for Co, Cu, Ni, Pt, W and four nitrides, with no silicide or aluminide among them. They were listed beforehand, but the model was then changed after runs on closely related cycles, and a few weren't calculated. In rev-vdW-DF2 it grew the metal in 13 of 15 that did (7 if every adsorbate crowds every other, and 4 in RPBE), though two of those were only a Cu precursor's own decomposition. The count stayed at 13 until more of nitrogen's steps were added, which made it 14, but that came after these results had been seen, so the gain is no test. It grew the metal in just 2 of 12 more that had been set aside as poorer tests. It grew a conducting nitride in 2 of 10 that did, and only from 450 °C. Of 28 that gave an oxide, another nitride or nothing, it wrongly grew the conductor in 11 (4 with that crowding), and nothing in 14. With O₂ or O₃ as the only co-reactant, all 12 processes of Co, Cu, Ni and W really gave oxides, but it gave the metal in 7. It was off by a mean 122 K (23% of the absolute temperature; +89 K with its sign) in 11 lowest reported temperatures of growth, most of all on the nitrides, against 79 K for guessing their median. In 11 temperatures of decomposition, many only bounds and none on Cu or Ni, it was off by 264 K (51%; +264 K), or 135 K (26%; +84 K) with graphite, against 66 K. Those figures count as 650 °C the 2 that didn't grow below that, and the 7 that didn't decompose (1 with graphite)."], "members": [{"member": "η₂-CuAl(001)", "note": "None up to 923 K in RPBE. With shared crowding, 498 K. Any metal from the precursor by itself grows at this compound face's rates, though it would soon cover the face, so such growth may be false. At 325 °C in rev-vdW-DF2 the deposit rises in step with the precursor's dose, though the precursor alone deposits almost nothing. That run has only the shared steps, and may crowd the precursor's own O, N or Si differently, so either result may be false. As the precursor lands, a ligand already lets go of much of its hold on the metal, so its binding includes that, and its first barriers aren't those of the whole molecule. Whether a search finds such a form is partly chance, and can make similar precursors' binding differ by over 2 eV. The precursor's carbon has no sink in the model's main runs, so any that stays shuts the face, and limits the growth by assumption. A lack of deposition by the precursor alone, or a window's upper end, is therefore no sign that it's stable. In the other limit, if its carbon can also become graphite with no barrier, which may be too easy, the precursor alone first goes on depositing at 225 °C in rev-vdW-DF2. Only bare C atoms and chains become graphite, so any other fragments can jam the face, and delay that by over 100 K. Near or below the simulated amounts of CH3*, DFT's layers rebuild the face or react, so their saturation is unsure, and a real face may go on reacting.", "rev-vdW-DF2": 523.0, "r²SCAN+rVV10": 573.0, "optB88-vdW": 498.0}, {"member": "θ-CuAl₂(001)", "note": "Perhaps lower in rev-vdW-DF2, r²SCAN+rVV10, optB88-vdW and RPBE. Any metal from the precursor by itself grows at this compound face's rates, though it would soon cover the face, so such growth may be false. As the precursor lands, a ligand already lets go of much of its hold on the metal, so its binding includes that, and its first barriers aren't those of the whole molecule. Whether a search finds such a form is partly chance, and can make similar precursors' binding differ by over 2 eV. The precursor's carbon has no sink in the model's main runs, so any that stays shuts the face, and limits the growth by assumption. A lack of deposition by the precursor alone, or a window's upper end, is therefore no sign that it's stable. In the other limit, if its carbon can also become graphite with no barrier, which may be too easy, the precursor alone first goes on depositing at 625 °C in rev-vdW-DF2. Only bare C atoms and chains become graphite, so any other fragments can jam the face, and delay that by over 100 K. Near or below the simulated amounts of Cu* and N*, DFT's layers rebuild the face or react, so their saturation is unsure, and a real face may go on reacting.", "rev-vdW-DF2": 323.0, "r²SCAN+rVV10": 323.0, "optB88-vdW": 323.0, "RPBE": 323.0}, {"member": "θ-CuAl₂(101)", "note": "Any metal from the precursor by itself grows at this compound face's rates, though it would soon cover the face, so such growth may be false. As the precursor lands, a ligand already lets go of much of its hold on the metal, so its binding includes that, and its first barriers aren't those of the whole molecule. Whether a search finds such a form is partly chance, and can make similar precursors' binding differ by over 2 eV. The precursor's carbon has no sink in the model's main runs, so any that stays shuts the face, and limits the growth by assumption. A lack of deposition by the precursor alone, or a window's upper end, is therefore no sign that it's stable. In the other limit, if its carbon can also become graphite with no barrier, which may be too easy, the precursor alone first goes on depositing at 400 °C in rev-vdW-DF2. Only bare C atoms and chains become graphite, so any other fragments can jam the face, and delay that by over 100 K. Near or below the simulated amounts of Cu*, Me-amd*, C* and N*, DFT's layers rebuild the face or react, so their saturation is unsure, and a real face may go on reacting.", "rev-vdW-DF2": 398.0, "r²SCAN+rVV10": 373.0, "optB88-vdW": 398.0, "RPBE": 448.0}], "agreement": {"margin": 25.0, "all methods but RPBE": {"on_each_member's_sign": {"agree": 3, "disagree": 0}, "on_each_pair's_order": {"agree": 3, "disagree": 0}}, "all methods": {"on_each_member's_sign": {"agree": 3, "disagree": 0}, "on_each_pair's_order": {"agree": 3, "disagree": 0}}, "r²SCAN+rVV10 against rev-vdW-DF2": {"on_each_member's_sign": {"agree": 3, "disagree": 0}, "on_each_pair's_order": {"agree": 3, "disagree": 0}, "mean_difference": 8.33, "mean_absolute_difference_as_percent_of_the_mean_size": 6.0, "mean_absolute_difference_in_changes_between_members_as_percent_of_their_mean_size": 37.5}, "optB88-vdW against rev-vdW-DF2": {"on_each_member's_sign": {"agree": 3, "disagree": 0}, "on_each_pair's_order": {"agree": 3, "disagree": 0}, "mean_difference": -8.33, "mean_absolute_difference_as_percent_of_the_mean_size": 2.0, "mean_absolute_difference_in_changes_between_members_as_percent_of_their_mean_size": 12.5}, "RPBE against rev-vdW-DF2": {"on_each_member's_sign": {"agree": 2, "disagree": 0}, "on_each_pair's_order": {"agree": 1, "disagree": 0}, "mean_difference": 25.0, "mean_absolute_difference_as_percent_of_the_mean_size": 6.9, "mean_absolute_difference_in_changes_between_members_as_percent_of_their_mean_size": 66.7}}}, {"quantity": "the lowest temperature at which the precursor by itself goes on depositing if its carbon can also become graphite with no barrier, in K", "methods_and_checks": ["Our own mean-field simulations of thermal ALD on one face of the film, every 25 °C from 50 to 650 °C, with rate constants from plane-wave DFT: rev-vdW-DF2's structures and vibrations, and each functional's single points. Doses are 10 Pa of the precursor for 2 s and 100 Pa of each co-reactant for 10 s. optB88-vdW is close kin to rev-vdW-DF2, and RPBE has no dispersion, which can give a molecule a false barrier to landing. The model has only the film's own surface and buries free carbon only where a quantity says so, so it can miss the decomposition that ends a real window. It assumes that by-products never return, so that an uphill cycle can run, that a dose of Si or B limits itself, and that just one layer of a compound film can react in a cycle, and mixes freely. It also assumes that H and a co-reactant's own species don't crowd the precursor's, though in DFT's layers they do. Many windows rest on that, so a note gives rev-vdW-DF2's value with shared crowding where it differs. Each cycle has its own list of steps, whose choice can change a carbon-bearing precursor's growth hundreds of times, and decide whether there is any. A full layer can jam, since a step's products need their whole size in it, which can give a false lack of growth. Growth can be very sensitive to those sizes: making one residue 7% smaller cut one cycle's a hundredfold, and giving fragments that differ only in H their own sizes, in place of one, moved some onsets by over 200 K, in several functionals alike. Growth counts as the film's where it's near its composition, the precursor doesn't go on depositing with its residues, and no one foreign solid stays favoured, with over one atom a nm² of its foreign elements on the face, through all the doses (in unlimited growth, the precursor's) of the last cycle, or of most of the last ones where they swing. One usually is after some dose, so a real film may be impure. Growth doesn't count as self-limited where a longer dose of the precursor, or of a co-reactant with Al or Zn, was found to raise the deposit steeply, to several layers. All four functionals put every checked deposition from a halide, a carbonyl or RuO4 too far uphill, by about half of its enthalpy's mean size, so a lack of growth, or etching, may be false even where they agree. This model missed our pass mark against published processes (70% of each outcome right, and temperatures within 50 K, better than guessing their median and 75% in order). So did an earlier version, whose cases guided its changes. It ran at its own doses, on flat faces, and is fitted to no case, but wasn't built blind to any. Growth counted, self-limited or not, at any temperature that the paper tried, unless one foreign solid stayed favoured. The figures are rev-vdW-DF2's. Its new cases are too few for a pass. Of 6 processes that grew the metal, it grew it in 3, but all of those are just old cases with one more dose. In 6 that grew an oxide or a nitride, it grew no metal, but nothing else either. For 7 precursors, its temperatures of decomposition were a mean 219 K from the published ones (42% of the absolute temperature; +162 K with its sign), or 120 K (23%; +40 K) if their carbon can become graphite, against 85 K for guessing their median. Many of the published ones are only upper bounds, and one is disputed. On the old cases, which are no test of the changes, it grew the metal in 19 of the 24 that did (RPBE in 4, and rev-vdW-DF2 in 2 if every adsorbate crowds every other), and wrongly in 3 of the 11 that didn't. It was off by 78 K (16%; +58 K) in 18 lowest reported temperatures of growth, against 47 K for guessing, and by 267 K (50%; +255 K) in 8 of decomposition, or 126 K (24%; +37 K) with graphite, against 86 K. Temperatures outside 50 to 650 °C count as those ends, and without graphite 9 of the 15 precursors didn't decompose below 650 °C. Most of the processes that grew the metal burn the ligands of Ru, Rh or Ir, and none confirms the model's growth from a chloride, or of a silicide or an aluminide. The model also missed our pass mark on published processes for Co, Cu, Ni, Pt, W and four nitrides, with no silicide or aluminide among them. They were listed beforehand, but the model was then changed after runs on closely related cycles, and a few weren't calculated. In rev-vdW-DF2 it grew the metal in 13 of 15 that did (7 if every adsorbate crowds every other, and 4 in RPBE), though two of those were only a Cu precursor's own decomposition. The count stayed at 13 until more of nitrogen's steps were added, which made it 14, but that came after these results had been seen, so the gain is no test. It grew the metal in just 2 of 12 more that had been set aside as poorer tests. It grew a conducting nitride in 2 of 10 that did, and only from 450 °C. Of 28 that gave an oxide, another nitride or nothing, it wrongly grew the conductor in 11 (4 with that crowding), and nothing in 14. With O₂ or O₃ as the only co-reactant, all 12 processes of Co, Cu, Ni and W really gave oxides, but it gave the metal in 7. It was off by a mean 122 K (23% of the absolute temperature; +89 K with its sign) in 11 lowest reported temperatures of growth, most of all on the nitrides, against 79 K for guessing their median. In 11 temperatures of decomposition, many only bounds and none on Cu or Ni, it was off by 264 K (51%; +264 K), or 135 K (26%; +84 K) with graphite, against 66 K. Those figures count as 650 °C the 2 that didn't grow below that, and the 7 that didn't decompose (1 with graphite)."], "members": [{"member": "η₂-CuAl(001)", "note": "Any metal from the precursor by itself grows at this compound face's rates, though it would soon cover the face, so such growth may be false. At 325 °C in rev-vdW-DF2 the deposit rises in step with the precursor's dose, though the precursor alone deposits almost nothing. That run has only the shared steps, and may crowd the precursor's own O, N or Si differently, so either result may be false. As the precursor lands, a ligand already lets go of much of its hold on the metal, so its binding includes that, and its first barriers aren't those of the whole molecule. Whether a search finds such a form is partly chance, and can make similar precursors' binding differ by over 2 eV. The precursor's carbon has no sink in the model's main runs, so any that stays shuts the face, and limits the growth by assumption. A lack of deposition by the precursor alone, or a window's upper end, is therefore no sign that it's stable. In the other limit, if its carbon can also become graphite with no barrier, which may be too easy, the precursor alone first goes on depositing at 225 °C in rev-vdW-DF2. Only bare C atoms and chains become graphite, so any other fragments can jam the face, and delay that by over 100 K. Near or below the simulated amounts of CH3*, DFT's layers rebuild the face or react, so their saturation is unsure, and a real face may go on reacting.", "rev-vdW-DF2": 498.0, "r²SCAN+rVV10": 548.0, "optB88-vdW": 498.0, "RPBE": 523.0}, {"member": "θ-CuAl₂(001)", "note": "No temperature can be given in r²SCAN+rVV10, optB88-vdW and RPBE. With shared crowding, none. Any metal from the precursor by itself grows at this compound face's rates, though it would soon cover the face, so such growth may be false. As the precursor lands, a ligand already lets go of much of its hold on the metal, so its binding includes that, and its first barriers aren't those of the whole molecule. Whether a search finds such a form is partly chance, and can make similar precursors' binding differ by over 2 eV. The precursor's carbon has no sink in the model's main runs, so any that stays shuts the face, and limits the growth by assumption. A lack of deposition by the precursor alone, or a window's upper end, is therefore no sign that it's stable. In the other limit, if its carbon can also become graphite with no barrier, which may be too easy, the precursor alone first goes on depositing at 625 °C in rev-vdW-DF2. Only bare C atoms and chains become graphite, so any other fragments can jam the face, and delay that by over 100 K. Near or below the simulated amounts of Cu* and N*, DFT's layers rebuild the face or react, so their saturation is unsure, and a real face may go on reacting.", "rev-vdW-DF2": 898.0}, {"member": "θ-CuAl₂(101)", "note": "With shared crowding, 523 K. Any metal from the precursor by itself grows at this compound face's rates, though it would soon cover the face, so such growth may be false. As the precursor lands, a ligand already lets go of much of its hold on the metal, so its binding includes that, and its first barriers aren't those of the whole molecule. Whether a search finds such a form is partly chance, and can make similar precursors' binding differ by over 2 eV. The precursor's carbon has no sink in the model's main runs, so any that stays shuts the face, and limits the growth by assumption. A lack of deposition by the precursor alone, or a window's upper end, is therefore no sign that it's stable. In the other limit, if its carbon can also become graphite with no barrier, which may be too easy, the precursor alone first goes on depositing at 400 °C in rev-vdW-DF2. Only bare C atoms and chains become graphite, so any other fragments can jam the face, and delay that by over 100 K. Near or below the simulated amounts of Cu*, Me-amd*, C* and N*, DFT's layers rebuild the face or react, so their saturation is unsure, and a real face may go on reacting.", "rev-vdW-DF2": 673.0, "r²SCAN+rVV10": 723.0, "optB88-vdW": 423.0, "RPBE": 523.0}], "agreement": {"margin": 25.0, "all methods but RPBE": {"on_each_member's_sign": {"agree": 2, "disagree": 0}, "on_each_pair's_order": {"agree": 0, "disagree": 1}}, "all methods": {"on_each_member's_sign": {"agree": 2, "disagree": 0}, "on_each_pair's_order": {"agree": 0, "disagree": 1}}, "r²SCAN+rVV10 against rev-vdW-DF2": {"on_each_member's_sign": {"agree": 2, "disagree": 0}, "on_each_pair's_order": {"agree": 1, "disagree": 0}, "mean_difference": 50.0, "mean_absolute_difference_as_percent_of_the_mean_size": 8.5, "mean_absolute_difference_in_changes_between_members_as_percent_of_their_mean_size": 0.0}, "optB88-vdW against rev-vdW-DF2": {"on_each_member's_sign": {"agree": 2, "disagree": 0}, "on_each_pair's_order": {"agree": 0, "disagree": 1}, "mean_difference": -125.0, "mean_absolute_difference_as_percent_of_the_mean_size": 21.3, "mean_absolute_difference_in_changes_between_members_as_percent_of_their_mean_size": 142.9}, "RPBE against rev-vdW-DF2": {"on_each_member's_sign": {"agree": 2, "disagree": 0}, "on_each_pair's_order": {"agree": 0, "disagree": 0, "too_close_to_tell": 1}, "mean_difference": -62.5, "mean_absolute_difference_as_percent_of_the_mean_size": 14.9, "mean_absolute_difference_in_changes_between_members_as_percent_of_their_mean_size": 100.0}}}, {"quantity": "the width of the film's window of self-limited growth up to 400 °C, in K (25 for each temperature in it)", "methods_and_checks": ["Our own mean-field simulations of thermal ALD on one face of the film, every 25 °C from 50 to 650 °C, with rate constants from plane-wave DFT: rev-vdW-DF2's structures and vibrations, and each functional's single points. Doses are 10 Pa of the precursor for 2 s and 100 Pa of each co-reactant for 10 s. optB88-vdW is close kin to rev-vdW-DF2, and RPBE has no dispersion, which can give a molecule a false barrier to landing. The model has only the film's own surface and buries free carbon only where a quantity says so, so it can miss the decomposition that ends a real window. It assumes that by-products never return, so that an uphill cycle can run, that a dose of Si or B limits itself, and that just one layer of a compound film can react in a cycle, and mixes freely. It also assumes that H and a co-reactant's own species don't crowd the precursor's, though in DFT's layers they do. Many windows rest on that, so a note gives rev-vdW-DF2's value with shared crowding where it differs. Each cycle has its own list of steps, whose choice can change a carbon-bearing precursor's growth hundreds of times, and decide whether there is any. A full layer can jam, since a step's products need their whole size in it, which can give a false lack of growth. Growth can be very sensitive to those sizes: making one residue 7% smaller cut one cycle's a hundredfold, and giving fragments that differ only in H their own sizes, in place of one, moved some onsets by over 200 K, in several functionals alike. Growth counts as the film's where it's near its composition, the precursor doesn't go on depositing with its residues, and no one foreign solid stays favoured, with over one atom a nm² of its foreign elements on the face, through all the doses (in unlimited growth, the precursor's) of the last cycle, or of most of the last ones where they swing. One usually is after some dose, so a real film may be impure. Growth doesn't count as self-limited where a longer dose of the precursor, or of a co-reactant with Al or Zn, was found to raise the deposit steeply, to several layers. All four functionals put every checked deposition from a halide, a carbonyl or RuO4 too far uphill, by about half of its enthalpy's mean size, so a lack of growth, or etching, may be false even where they agree. This model missed our pass mark against published processes (70% of each outcome right, and temperatures within 50 K, better than guessing their median and 75% in order). So did an earlier version, whose cases guided its changes. It ran at its own doses, on flat faces, and is fitted to no case, but wasn't built blind to any. Growth counted, self-limited or not, at any temperature that the paper tried, unless one foreign solid stayed favoured. The figures are rev-vdW-DF2's. Its new cases are too few for a pass. Of 6 processes that grew the metal, it grew it in 3, but all of those are just old cases with one more dose. In 6 that grew an oxide or a nitride, it grew no metal, but nothing else either. For 7 precursors, its temperatures of decomposition were a mean 219 K from the published ones (42% of the absolute temperature; +162 K with its sign), or 120 K (23%; +40 K) if their carbon can become graphite, against 85 K for guessing their median. Many of the published ones are only upper bounds, and one is disputed. On the old cases, which are no test of the changes, it grew the metal in 19 of the 24 that did (RPBE in 4, and rev-vdW-DF2 in 2 if every adsorbate crowds every other), and wrongly in 3 of the 11 that didn't. It was off by 78 K (16%; +58 K) in 18 lowest reported temperatures of growth, against 47 K for guessing, and by 267 K (50%; +255 K) in 8 of decomposition, or 126 K (24%; +37 K) with graphite, against 86 K. Temperatures outside 50 to 650 °C count as those ends, and without graphite 9 of the 15 precursors didn't decompose below 650 °C. Most of the processes that grew the metal burn the ligands of Ru, Rh or Ir, and none confirms the model's growth from a chloride, or of a silicide or an aluminide. The model also missed our pass mark on published processes for Co, Cu, Ni, Pt, W and four nitrides, with no silicide or aluminide among them. They were listed beforehand, but the model was then changed after runs on closely related cycles, and a few weren't calculated. In rev-vdW-DF2 it grew the metal in 13 of 15 that did (7 if every adsorbate crowds every other, and 4 in RPBE), though two of those were only a Cu precursor's own decomposition. The count stayed at 13 until more of nitrogen's steps were added, which made it 14, but that came after these results had been seen, so the gain is no test. It grew the metal in just 2 of 12 more that had been set aside as poorer tests. It grew a conducting nitride in 2 of 10 that did, and only from 450 °C. Of 28 that gave an oxide, another nitride or nothing, it wrongly grew the conductor in 11 (4 with that crowding), and nothing in 14. With O₂ or O₃ as the only co-reactant, all 12 processes of Co, Cu, Ni and W really gave oxides, but it gave the metal in 7. It was off by a mean 122 K (23% of the absolute temperature; +89 K with its sign) in 11 lowest reported temperatures of growth, most of all on the nitrides, against 79 K for guessing their median. In 11 temperatures of decomposition, many only bounds and none on Cu or Ni, it was off by 264 K (51%; +264 K), or 135 K (26%; +84 K) with graphite, against 66 K. Those figures count as 650 °C the 2 that didn't grow below that, and the 7 that didn't decompose (1 with graphite)."], "members": [{"member": "η₂-CuAl(001)", "note": "Any metal from the precursor by itself grows at this compound face's rates, though it would soon cover the face, so such growth may be false. At 325 °C in rev-vdW-DF2 the deposit rises in step with the precursor's dose, though the precursor alone deposits almost nothing. That run has only the shared steps, and may crowd the precursor's own O, N or Si differently, so either result may be false. As the precursor lands, a ligand already lets go of much of its hold on the metal, so its binding includes that, and its first barriers aren't those of the whole molecule. Whether a search finds such a form is partly chance, and can make similar precursors' binding differ by over 2 eV. The precursor's carbon has no sink in the model's main runs, so any that stays shuts the face, and limits the growth by assumption. A lack of deposition by the precursor alone, or a window's upper end, is therefore no sign that it's stable. In the other limit, if its carbon can also become graphite with no barrier, which may be too easy, the precursor alone first goes on depositing at 225 °C in rev-vdW-DF2. Only bare C atoms and chains become graphite, so any other fragments can jam the face, and delay that by over 100 K. Growth counts as self-limited at 250 to 300 °C in rev-vdW-DF2; 250 to 325 °C in optB88-vdW, though it's unlimited at a lower temperature. Only thresholds tell the two apart, so it may still rise in step with the dose. In rev-vdW-DF2 at 325 and 375 to 400 °C a dose converts or removes nearly all of the main solid in the one layer within reach, so with a deeper reach it might go on. Near or below the simulated amounts of CH3* and Cl*, DFT's layers rebuild the face or react, so their saturation is unsure, and a real face may go on reacting.", "rev-vdW-DF2": 0.0, "r²SCAN+rVV10": 0.0, "optB88-vdW": 0.0, "RPBE": 0.0}, {"member": "θ-CuAl₂(001)", "note": "Any metal from the precursor by itself grows at this compound face's rates, though it would soon cover the face, so such growth may be false. As the precursor lands, a ligand already lets go of much of its hold on the metal, so its binding includes that, and its first barriers aren't those of the whole molecule. Whether a search finds such a form is partly chance, and can make similar precursors' binding differ by over 2 eV. The precursor's carbon has no sink in the model's main runs, so any that stays shuts the face, and limits the growth by assumption. A lack of deposition by the precursor alone, or a window's upper end, is therefore no sign that it's stable. In the other limit, if its carbon can also become graphite with no barrier, which may be too easy, the precursor alone first goes on depositing at 625 °C in rev-vdW-DF2. Only bare C atoms and chains become graphite, so any other fragments can jam the face, and delay that by over 100 K. Growth counts as self-limited at 575 to 650 °C in RPBE, but may not be saturated, since at up to 100 K less the deposit rises steeply with a longer dose. At 200 °C in RPBE, where no growth is given, Cu starts to deposit within 200 more cycles, though perhaps not as the pure film. A functional was run so long at one temperature at most, so growth may start late at others too. At 175 °C in rev-vdW-DF2; 325 °C in r²SCAN+rVV10; 175 to 200 °C in optB88-vdW the cycles don't settle, but swing, and their mean is given. Such swings need the model's uniform layer, and may not be real. Near or below the simulated amounts of Cu* and N*, DFT's layers rebuild the face or react, so their saturation is unsure, and a real face may go on reacting.", "rev-vdW-DF2": 0.0, "r²SCAN+rVV10": 0.0, "optB88-vdW": 0.0, "RPBE": 0.0}, {"member": "θ-CuAl₂(101)", "note": "Any metal from the precursor by itself grows at this compound face's rates, though it would soon cover the face, so such growth may be false. As the precursor lands, a ligand already lets go of much of its hold on the metal, so its binding includes that, and its first barriers aren't those of the whole molecule. Whether a search finds such a form is partly chance, and can make similar precursors' binding differ by over 2 eV. The precursor's carbon has no sink in the model's main runs, so any that stays shuts the face, and limits the growth by assumption. A lack of deposition by the precursor alone, or a window's upper end, is therefore no sign that it's stable. In the other limit, if its carbon can also become graphite with no barrier, which may be too easy, the precursor alone first goes on depositing at 400 °C in rev-vdW-DF2. Only bare C atoms and chains become graphite, so any other fragments can jam the face, and delay that by over 100 K. Growth counts as self-limited at 275 to 325 °C in optB88-vdW; 300 to 350 °C in RPBE, though it's unlimited at a lower temperature. Only thresholds tell the two apart, so it may still rise in step with the dose. At 275 °C in rev-vdW-DF2; 275 to 350 °C in r²SCAN+rVV10; 275 to 300 °C in optB88-vdW; 150 °C in RPBE the cycles don't settle, but swing, and their mean is given. Such swings need the model's uniform layer, and may not be real. In rev-vdW-DF2 at 325 to 400 °C a dose converts or removes nearly all of the main solid in the one layer within reach, so with a deeper reach it might go on. Near or below the simulated amounts of Cu*, Me-amd*, C*, Cl* and N*, DFT's layers rebuild the face or react, so their saturation is unsure, and a real face may go on reacting.", "rev-vdW-DF2": 0.0, "r²SCAN+rVV10": 0.0, "optB88-vdW": 0.0, "RPBE": 0.0}], "agreement": {"margin": 25.0, "all methods but RPBE": {"on_each_member's_sign": {"agree": 0, "disagree": 0, "too_close_to_tell": 3}, "on_each_pair's_order": {"agree": 0, "disagree": 0, "too_close_to_tell": 3}}, "all methods": {"on_each_member's_sign": {"agree": 0, "disagree": 0, "too_close_to_tell": 3}, "on_each_pair's_order": {"agree": 0, "disagree": 0, "too_close_to_tell": 3}}, "r²SCAN+rVV10 against rev-vdW-DF2": {"on_each_member's_sign": {"agree": 0, "disagree": 0, "too_close_to_tell": 3}, "on_each_pair's_order": {"agree": 0, "disagree": 0, "too_close_to_tell": 3}, "mean_difference": 0.0, "mean_absolute_difference_as_percent_of_the_mean_size": null, "mean_absolute_difference_in_changes_between_members_as_percent_of_their_mean_size": null}, "optB88-vdW against rev-vdW-DF2": {"on_each_member's_sign": {"agree": 0, "disagree": 0, "too_close_to_tell": 3}, "on_each_pair's_order": {"agree": 0, "disagree": 0, "too_close_to_tell": 3}, "mean_difference": 0.0, "mean_absolute_difference_as_percent_of_the_mean_size": null, "mean_absolute_difference_in_changes_between_members_as_percent_of_their_mean_size": null}, "RPBE against rev-vdW-DF2": {"on_each_member's_sign": {"agree": 0, "disagree": 0, "too_close_to_tell": 3}, "on_each_pair's_order": {"agree": 0, "disagree": 0, "too_close_to_tell": 3}, "mean_difference": 0.0, "mean_absolute_difference_as_percent_of_the_mean_size": null, "mean_absolute_difference_in_changes_between_members_as_percent_of_their_mean_size": null}}}]}